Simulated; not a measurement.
{"series": "Wet etching by H₃O⁺ (hydrolysis), with 3 further water molecules: M(OH)₂F–OM(OH)₃", "what_changes": "the element M", "about": "These values are gathered from the members' own records, and the series may have further members that aren't given here. A pair of members is compared in the methods that have both. The methods disagree on it if two put it in opposite orders, each by more than any stated margin, and it's otherwise too close to tell if one is within that margin. Signs are counted likewise. A percentage is null where the mean size is within the margin. Agreement between methods doesn't show that they're right.", "quantities": [{"quantity": "the free-energy barrier at 25 °C, in kJ/mol, as the largest rise from the separate reactants, their complex or an intermediate", "methods_and_checks": ["Each cluster is a free molecule, whose name gives the bond that breaks after a dash, or as atoms 1 and 2 of its SMILES, and one step's rate isn't a film's etch rate. The functionals' values are def2-TZVPD single points by PySCF 2.15.1, in SMD water unless another continuum is named, on B3LYP-D4's structures, which a learned potential proposed, and with B3LYP-D4's vibrations. Any CCSD(T) is Psi4 1.11's DLPNO, with MP2's correction to the basis limit and ωB97M-V's solvation. The separate reactants are the cluster alone, and the etchant with its waters, each at 1 mol/L but for water, which is pure. Every method's barrier is along the path whose top is the lowest found by ωB97M-V, though it may start from a minimum beside that path, and every method's highest free energy is on that same path, which needn't be the lowest by the other methods. These calculations missed their check against measurements. ωB97M-V's barriers are 13 kJ/mol (17%) off on average for molecules in water, and order 49 of 53 clearly different pairs rightly, but its differences are about as far off as the measured ones are large. Against films' etch rates it's 27 kJ/mol (30%) off for Si, Ge and their compounds, and 44 (54%) too low for metals' oxides. It orders only 24 of 35 clear pairs of films rightly, and wrongly makes nitride faster than silica in dilute HF, and Ge slower than Si in H₂O₂.", {"for": ["Si(OH)₂F–OSi(OH)₃", "Ge(OH)₂F–OGe(OH)₃"], "about": "H₃O⁺ has to stay beside the bond, and one of its own few waters attacks, so its barrier is probably higher than in a bath. "}, "Water's own path also runs in such a bath, so a barrier above water's doesn't mean that this etchant slows the step.", {"for": ["Sn(OH)₂F–OSn(OH)₃", "Ti(OH)₂F–OTi(OH)₃", "Zr(OH)₂F–OZr(OH)₃", "Hf(OH)₂F–OHf(OH)₃"], "about": "A metal starts with at most four neighbours here, fewer than it has in many solids, and so may react far more easily than its film. Its levels include its uptake of water, which is taken to be fast, so they aren't like for like with a nonmetal's. It can take up only the case's own few waters, which it shares with any second metal, so it may still have too few."}], "members": [{"member": "Si(OH)₂F–OSi(OH)₃", "note": "Associative.", "PBE0-D3(BJ)": 75.6, "r²SCAN-D4": 70.3, "LC-ωPBE-D3(BJ)": 79.0, "CCSD(T)": 91.0, "ωB97M-V in C-PCM": 85.6}, {"member": "Ge(OH)₂F–OGe(OH)₃", "note": "Associative.", "PBE0-D3(BJ)": 45.9, "r²SCAN-D4": 42.4, "LC-ωPBE-D3(BJ)": 53.7, "ωB97M-V in C-PCM": 61.0}, {"member": "Sn(OH)₂F–OSn(OH)₃", "note": "Hydrolysis.", "ωB97M-V": 50.5, "PBE0-D3(BJ)": 47.5, "r²SCAN-D4": 50.2, "LC-ωPBE-D3(BJ)": 51.7, "ωB97M-V in C-PCM": 52.9}, {"member": "Ti(OH)₂F–OTi(OH)₃", "note": "Hydrolysis.", "ωB97M-V": 46.4, "PBE0-D3(BJ)": 46.0, "r²SCAN-D4": 54.3, "LC-ωPBE-D3(BJ)": 40.0, "ωB97M-V in C-PCM": 58.3}, {"member": "Zr(OH)₂F–OZr(OH)₃", "note": "Hydrolysis.", "ωB97M-V": 61.0, "PBE0-D3(BJ)": 51.1, "r²SCAN-D4": 54.1, "LC-ωPBE-D3(BJ)": 58.7, "ωB97M-V in C-PCM": 68.2}, {"member": "Hf(OH)₂F–OHf(OH)₃", "note": "Hydrolysis.", "ωB97M-V": 66.1, "PBE0-D3(BJ)": 57.1, "r²SCAN-D4": 58.7, "LC-ωPBE-D3(BJ)": 64.1, "ωB97M-V in C-PCM": 70.7}]}, {"quantity": "the path's highest free energy above the separate reactants at 25 °C, in kJ/mol", "methods_and_checks": ["Each cluster is a free molecule, whose name gives the bond that breaks after a dash, or as atoms 1 and 2 of its SMILES, and one step's rate isn't a film's etch rate. The functionals' values are def2-TZVPD single points by PySCF 2.15.1, in SMD water unless another continuum is named, on B3LYP-D4's structures, which a learned potential proposed, and with B3LYP-D4's vibrations. Any CCSD(T) is Psi4 1.11's DLPNO, with MP2's correction to the basis limit and ωB97M-V's solvation. The separate reactants are the cluster alone, and the etchant with its waters, each at 1 mol/L but for water, which is pure. Every method's barrier is along the path whose top is the lowest found by ωB97M-V, though it may start from a minimum beside that path, and every method's highest free energy is on that same path, which needn't be the lowest by the other methods. These calculations missed their check against measurements. ωB97M-V's barriers are 13 kJ/mol (17%) off on average for molecules in water, and order 49 of 53 clearly different pairs rightly, but its differences are about as far off as the measured ones are large. Against films' etch rates it's 27 kJ/mol (30%) off for Si, Ge and their compounds, and 44 (54%) too low for metals' oxides. It orders only 24 of 35 clear pairs of films rightly, and wrongly makes nitride faster than silica in dilute HF, and Ge slower than Si in H₂O₂.", {"for": ["Si(OH)₂F–OSi(OH)₃", "Ge(OH)₂F–OGe(OH)₃"], "about": "H₃O⁺ has to stay beside the bond, and one of its own few waters attacks, so its barrier is probably higher than in a bath. "}, "Water's own path also runs in such a bath, so a barrier above water's doesn't mean that this etchant slows the step.", {"for": ["Sn(OH)₂F–OSn(OH)₃", "Ti(OH)₂F–OTi(OH)₃", "Zr(OH)₂F–OZr(OH)₃", "Hf(OH)₂F–OHf(OH)₃"], "about": "A metal starts with at most four neighbours here, fewer than it has in many solids, and so may react far more easily than its film. Its levels include its uptake of water, which is taken to be fast, so they aren't like for like with a nonmetal's. It can take up only the case's own few waters, which it shares with any second metal, so it may still have too few."}], "members": [{"member": "Si(OH)₂F–OSi(OH)₃", "PBE0-D3(BJ)": 75.6, "r²SCAN-D4": 70.3, "LC-ωPBE-D3(BJ)": 79.0, "CCSD(T)": 91.0, "ωB97M-V in C-PCM": 85.6}, {"member": "Ge(OH)₂F–OGe(OH)₃", "PBE0-D3(BJ)": 45.9, "r²SCAN-D4": 42.4, "LC-ωPBE-D3(BJ)": 53.7, "ωB97M-V in C-PCM": 61.0}, {"member": "Sn(OH)₂F–OSn(OH)₃", "ωB97M-V": -60.4, "PBE0-D3(BJ)": -40.9, "r²SCAN-D4": -66.7, "LC-ωPBE-D3(BJ)": -53.3, "ωB97M-V in C-PCM": -66.6}, {"member": "Ti(OH)₂F–OTi(OH)₃", "ωB97M-V": 15.2, "PBE0-D3(BJ)": 39.7, "r²SCAN-D4": 25.9, "LC-ωPBE-D3(BJ)": 22.7, "ωB97M-V in C-PCM": 13.2}, {"member": "Zr(OH)₂F–OZr(OH)₃", "ωB97M-V": -57.0, "PBE0-D3(BJ)": -34.3, "r²SCAN-D4": -49.6, "LC-ωPBE-D3(BJ)": -52.5, "ωB97M-V in C-PCM": -90.1}, {"member": "Hf(OH)₂F–OHf(OH)₃", "ωB97M-V": -79.8, "PBE0-D3(BJ)": -55.1, "r²SCAN-D4": -71.6, "LC-ωPBE-D3(BJ)": -75.2, "ωB97M-V in C-PCM": -116.1}]}]}